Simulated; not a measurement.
{"series": "Thermal ALD from Ir(C2H4)2Cp and O2", "what_changes": "the film or its face", "about": "These values are gathered from the members' own records, and the series may have further members that aren't given here. A pair of members is compared in the methods that have both. The methods disagree on it if two put it in opposite orders, each by more than any stated margin, and it's otherwise too close to tell if one is within that margin. Signs are counted likewise. A percentage is null where the mean size is within the margin. Agreement between methods doesn't show that they're right.", "quantities": [{"quantity": "the lowest temperature at which the film grows, limited or not, in K", "methods_and_checks": ["Our own mean-field simulations of thermal ALD on one face of the film, every 25 °C from 50 to 650 °C, with rate constants from plane-wave DFT: rev-vdW-DF2's structures and vibrations, and each functional's single points. Doses are 10 Pa of the precursor for 2 s and 100 Pa of each co-reactant for 10 s. optB88-vdW is close kin to rev-vdW-DF2, and RPBE has no dispersion, which can give a molecule a false barrier to landing. The model has only the film's own surface and buries free carbon only where a quantity says so, so it can miss the decomposition that ends a real window. It assumes that by-products never return, so that an uphill cycle can run, that a dose of Si or B limits itself, and that just one layer of a compound film can react in a cycle, and mixes freely. It also assumes that H and a co-reactant's own species don't crowd the precursor's, though in DFT's layers they do. Many windows rest on that, so a note gives rev-vdW-DF2's value with shared crowding where it differs. Each cycle has its own list of steps, whose choice can change a carbon-bearing precursor's growth hundreds of times, and decide whether there is any. A full layer can jam, since a step's products need their whole size in it, which can give a false lack of growth. Growth can be very sensitive to those sizes: making one residue 7% smaller cut one cycle's a hundredfold, and giving fragments that differ only in H their own sizes, in place of one, moved some onsets by over 200 K, in several functionals alike. Growth counts as the film's where it's near its composition, the precursor doesn't go on depositing with its residues, and no one foreign solid stays favoured, with over one atom a nm² of its foreign elements on the face, through all the doses (in unlimited growth, the precursor's) of the last cycle, or of most of the last ones where they swing. One usually is after some dose, so a real film may be impure. Growth doesn't count as self-limited where a longer dose of the precursor, or of a co-reactant with Al or Zn, was found to raise the deposit steeply, to several layers. All four functionals put every checked deposition from a halide, a carbonyl or RuO4 too far uphill, by about half of its enthalpy's mean size, so a lack of growth, or etching, may be false even where they agree. This model missed our pass mark against published processes (70% of each outcome right, and temperatures within 50 K, better than guessing their median and 75% in order). So did an earlier version, whose cases guided its changes. It ran at its own doses, on flat faces, and is fitted to no case, but wasn't built blind to any. Growth counted, self-limited or not, at any temperature that the paper tried, unless one foreign solid stayed favoured. The figures are rev-vdW-DF2's. Its new cases are too few for a pass. Of 6 processes that grew the metal, it grew it in 3, but all of those are just old cases with one more dose. In 6 that grew an oxide or a nitride, it grew no metal, but nothing else either. For 7 precursors, its temperatures of decomposition were a mean 219 K from the published ones (42% of the absolute temperature; +162 K with its sign), or 120 K (23%; +40 K) if their carbon can become graphite, against 85 K for guessing their median. Many of the published ones are only upper bounds, and one is disputed. On the old cases, which are no test of the changes, it grew the metal in 19 of the 24 that did (RPBE in 4, and rev-vdW-DF2 in 2 if every adsorbate crowds every other), and wrongly in 3 of the 11 that didn't. It was off by 78 K (16%; +58 K) in 18 lowest reported temperatures of growth, against 47 K for guessing, and by 267 K (50%; +255 K) in 8 of decomposition, or 126 K (24%; +37 K) with graphite, against 86 K. Temperatures outside 50 to 650 °C count as those ends, and without graphite 9 of the 15 precursors didn't decompose below 650 °C. Most of the processes that grew the metal burn the ligands of Ru, Rh or Ir, and none confirms the model's growth from a chloride, or of a silicide or an aluminide. The model also missed our pass mark on published processes for Co, Cu, Ni, Pt, W and four nitrides, with no silicide or aluminide among them. They were listed beforehand, but the model was then changed after runs on closely related cycles, and a few weren't calculated. In rev-vdW-DF2 it grew the metal in 13 of 15 that did (7 if every adsorbate crowds every other, and 4 in RPBE), though two of those were only a Cu precursor's own decomposition. The count stayed at 13 until more of nitrogen's steps were added, which made it 14, but that came after these results had been seen, so the gain is no test. It grew the metal in just 2 of 12 more that had been set aside as poorer tests. It grew a conducting nitride in 2 of 10 that did, and only from 450 °C. Of 28 that gave an oxide, another nitride or nothing, it wrongly grew the conductor in 11 (4 with that crowding), and nothing in 14. With O₂ or O₃ as the only co-reactant, all 12 processes of Co, Cu, Ni and W really gave oxides, but it gave the metal in 7. It was off by a mean 122 K (23% of the absolute temperature; +89 K with its sign) in 11 lowest reported temperatures of growth, most of all on the nitrides, against 79 K for guessing their median. In 11 temperatures of decomposition, many only bounds and none on Cu or Ni, it was off by 264 K (51%; +264 K), or 135 K (26%; +84 K) with graphite, against 66 K. Those figures count as 650 °C the 2 that didn't grow below that, and the 7 that didn't decompose (1 with graphite)."], "members": [{"member": "Ir(100)", "note": "None up to 923 K in RPBE. Perhaps lower in rev-vdW-DF2. With shared crowding, 598 K. The cycles already deposit from 348 K in r²SCAN+rVV10 (solid IrO2) and 323 K in optB88-vdW (solid IrO2), and only the favouring of that solid keeps this from counting. How much of it would form wasn't calculated. At 225 °C rev-vdW-DF2 favours solid C after Ir(C2H4)2Cp, by 0.68 eV an atom; and IrO2 after O2, by 0.49 eV an atom. The model keeps such atoms on top, for another dose to remove, so a real film may be less pure, or that solid. The precursor's carbon has no sink in the model's main runs, so any that stays shuts the face, and limits the growth by assumption. A lack of deposition by the precursor alone, or a window's upper end, is therefore no sign that it's stable. In the other limit, if its carbon can also become graphite with no barrier, which may be too easy, the precursor alone first goes on depositing at 250 °C in rev-vdW-DF2. Only bare C atoms and chains become graphite, so any other fragments can jam the face, and delay that by over 100 K. IrO2 or IrO3 leaves as fast as its vapour pressure in the model allows at 325 to 650 °C in rev-vdW-DF2; 500 to 650 °C in r²SCAN+rVV10; 350 to 650 °C in optB88-vdW. That rate is an upper bound, and the pressure can be several powers of ten off, so any etching, onset or end of growth there is unsure. Up to 400 °C the film is etched as IrO3 in only some functionals (400 °C in rev-vdW-DF2; 400 °C in optB88-vdW; 50 to 400 °C in RPBE), so that may be their error. At 50 °C that gas's vapour pressure is about 1e-21 Pa in rev-vdW-DF2, 1e-30 Pa in r²SCAN+rVV10, 1e-22 Pa in optB88-vdW and 1e2 Pa in RPBE.", "rev-vdW-DF2": 323.0, "r²SCAN+rVV10": 373.0, "optB88-vdW": 348.0}, {"member": "Ir(111)", "note": "None up to 923 K in RPBE. With shared crowding, none. The cycles already deposit from 498 K in optB88-vdW (solid IrO2), and only the favouring of that solid keeps this from counting. How much of it would form wasn't calculated. At 300 °C rev-vdW-DF2 favours solid C after Ir(C2H4)2Cp, by 0.82 eV an atom; and IrO2 after O2, by 0.41 eV an atom. The model keeps such atoms on top, for another dose to remove, so a real film may be less pure, or that solid. The precursor's carbon has no sink in the model's main runs, so any that stays shuts the face, and limits the growth by assumption. A lack of deposition by the precursor alone, or a window's upper end, is therefore no sign that it's stable. In the other limit, if its carbon can also become graphite with no barrier, which may be too easy, the precursor alone first goes on depositing at 400 °C in rev-vdW-DF2. Only bare C atoms and chains become graphite, so any other fragments can jam the face, and delay that by over 100 K. IrO2 or IrO3 leaves as fast as its vapour pressure in the model allows at 325 to 650 °C in rev-vdW-DF2; 500 to 650 °C in r²SCAN+rVV10; 325 to 650 °C in optB88-vdW. That rate is an upper bound, and the pressure can be several powers of ten off, so any etching, onset or end of growth there is unsure. Up to 400 °C the film is etched as IrO3 in only some functionals (400 °C in rev-vdW-DF2; 50 to 400 °C in RPBE), so that may be their error. At 50 °C that gas's vapour pressure is about 1e-21 Pa in rev-vdW-DF2, 1e-30 Pa in r²SCAN+rVV10, 1e-22 Pa in optB88-vdW and 1e2 Pa in RPBE.", "rev-vdW-DF2": 498.0, "r²SCAN+rVV10": 598.0, "optB88-vdW": 523.0}, {"member": "Ir(211)", "note": "None up to 923 K in RPBE. With shared crowding, none. At 325 °C rev-vdW-DF2 favours solid C after Ir(C2H4)2Cp, by 0.95 eV an atom; and IrO2 after O2, by 0.40 eV an atom. The model keeps such atoms on top, for another dose to remove, so a real film may be less pure, or that solid. In the model all sites are alike, and each fragment and top has the best place that was found, so on this face every site can act as the step's edge, and the terraces have no paths of their own. As the precursor lands, a ligand already lets go of much of its hold on the metal, so its binding includes that, and its first barriers aren't those of the whole molecule. Whether a search finds such a form is partly chance, and can make similar precursors' binding differ by over 2 eV. The precursor's carbon has no sink in the model's main runs, so any that stays shuts the face, and limits the growth by assumption. A lack of deposition by the precursor alone, or a window's upper end, is therefore no sign that it's stable. In the other limit, if its carbon can also become graphite with no barrier, which may be too easy, the precursor alone first goes on depositing at 400 °C in rev-vdW-DF2. Only bare C atoms and chains become graphite, so any other fragments can jam the face, and delay that by over 100 K. IrO2 or IrO3 leaves as fast as its vapour pressure in the model allows at 325 to 650 °C in rev-vdW-DF2; 500 to 650 °C in r²SCAN+rVV10; 325 to 650 °C in optB88-vdW. That rate is an upper bound, and the pressure can be several powers of ten off, so any etching, onset or end of growth there is unsure. Up to 400 °C the film is etched as IrO3 in only some functionals (400 °C in rev-vdW-DF2; 100 to 400 °C in RPBE), so that may be their error. At 100 °C that gas's vapour pressure is about 1e-16 Pa in rev-vdW-DF2, 1e-25 Pa in r²SCAN+rVV10, 1e-17 Pa in optB88-vdW and 1e3 Pa in RPBE. In rev-vdW-DF2 at 125 to 475 °C the cycles leave over 1.5 units of adsorbed oxide on each nm². It's crowded by its footprint, a rough rule on which the growth can depend strongly.", "rev-vdW-DF2": 548.0, "r²SCAN+rVV10": 648.0, "optB88-vdW": 523.0}], "agreement": {"margin": 25.0, "all methods": {"on_each_member's_sign": {"agree": 3, "disagree": 0}, "on_each_pair's_order": {"agree": 2, "disagree": 0, "too_close_to_tell": 1}}, "r²SCAN+rVV10 against rev-vdW-DF2": {"on_each_member's_sign": {"agree": 3, "disagree": 0}, "on_each_pair's_order": {"agree": 3, "disagree": 0}, "mean_difference": 83.3, "mean_absolute_difference_as_percent_of_the_mean_size": 18.3, "mean_absolute_difference_in_changes_between_members_as_percent_of_their_mean_size": 22.2}, "optB88-vdW against rev-vdW-DF2": {"on_each_member's_sign": {"agree": 3, "disagree": 0}, "on_each_pair's_order": {"agree": 2, "disagree": 0, "too_close_to_tell": 1}, "mean_difference": 8.33, "mean_absolute_difference_as_percent_of_the_mean_size": 5.5, "mean_absolute_difference_in_changes_between_members_as_percent_of_their_mean_size": 22.2}}}, {"quantity": "the lowest temperature at which one dose of the precursor by itself leaves a C atom a nm² in broken ligands, in K", "methods_and_checks": ["Our own mean-field simulations of thermal ALD on one face of the film, every 25 °C from 50 to 650 °C, with rate constants from plane-wave DFT: rev-vdW-DF2's structures and vibrations, and each functional's single points. Doses are 10 Pa of the precursor for 2 s and 100 Pa of each co-reactant for 10 s. optB88-vdW is close kin to rev-vdW-DF2, and RPBE has no dispersion, which can give a molecule a false barrier to landing. The model has only the film's own surface and buries free carbon only where a quantity says so, so it can miss the decomposition that ends a real window. It assumes that by-products never return, so that an uphill cycle can run, that a dose of Si or B limits itself, and that just one layer of a compound film can react in a cycle, and mixes freely. It also assumes that H and a co-reactant's own species don't crowd the precursor's, though in DFT's layers they do. Many windows rest on that, so a note gives rev-vdW-DF2's value with shared crowding where it differs. Each cycle has its own list of steps, whose choice can change a carbon-bearing precursor's growth hundreds of times, and decide whether there is any. A full layer can jam, since a step's products need their whole size in it, which can give a false lack of growth. Growth can be very sensitive to those sizes: making one residue 7% smaller cut one cycle's a hundredfold, and giving fragments that differ only in H their own sizes, in place of one, moved some onsets by over 200 K, in several functionals alike. Growth counts as the film's where it's near its composition, the precursor doesn't go on depositing with its residues, and no one foreign solid stays favoured, with over one atom a nm² of its foreign elements on the face, through all the doses (in unlimited growth, the precursor's) of the last cycle, or of most of the last ones where they swing. One usually is after some dose, so a real film may be impure. Growth doesn't count as self-limited where a longer dose of the precursor, or of a co-reactant with Al or Zn, was found to raise the deposit steeply, to several layers. All four functionals put every checked deposition from a halide, a carbonyl or RuO4 too far uphill, by about half of its enthalpy's mean size, so a lack of growth, or etching, may be false even where they agree. This model missed our pass mark against published processes (70% of each outcome right, and temperatures within 50 K, better than guessing their median and 75% in order). So did an earlier version, whose cases guided its changes. It ran at its own doses, on flat faces, and is fitted to no case, but wasn't built blind to any. Growth counted, self-limited or not, at any temperature that the paper tried, unless one foreign solid stayed favoured. The figures are rev-vdW-DF2's. Its new cases are too few for a pass. Of 6 processes that grew the metal, it grew it in 3, but all of those are just old cases with one more dose. In 6 that grew an oxide or a nitride, it grew no metal, but nothing else either. For 7 precursors, its temperatures of decomposition were a mean 219 K from the published ones (42% of the absolute temperature; +162 K with its sign), or 120 K (23%; +40 K) if their carbon can become graphite, against 85 K for guessing their median. Many of the published ones are only upper bounds, and one is disputed. On the old cases, which are no test of the changes, it grew the metal in 19 of the 24 that did (RPBE in 4, and rev-vdW-DF2 in 2 if every adsorbate crowds every other), and wrongly in 3 of the 11 that didn't. It was off by 78 K (16%; +58 K) in 18 lowest reported temperatures of growth, against 47 K for guessing, and by 267 K (50%; +255 K) in 8 of decomposition, or 126 K (24%; +37 K) with graphite, against 86 K. Temperatures outside 50 to 650 °C count as those ends, and without graphite 9 of the 15 precursors didn't decompose below 650 °C. Most of the processes that grew the metal burn the ligands of Ru, Rh or Ir, and none confirms the model's growth from a chloride, or of a silicide or an aluminide. The model also missed our pass mark on published processes for Co, Cu, Ni, Pt, W and four nitrides, with no silicide or aluminide among them. They were listed beforehand, but the model was then changed after runs on closely related cycles, and a few weren't calculated. In rev-vdW-DF2 it grew the metal in 13 of 15 that did (7 if every adsorbate crowds every other, and 4 in RPBE), though two of those were only a Cu precursor's own decomposition. The count stayed at 13 until more of nitrogen's steps were added, which made it 14, but that came after these results had been seen, so the gain is no test. It grew the metal in just 2 of 12 more that had been set aside as poorer tests. It grew a conducting nitride in 2 of 10 that did, and only from 450 °C. Of 28 that gave an oxide, another nitride or nothing, it wrongly grew the conductor in 11 (4 with that crowding), and nothing in 14. With O₂ or O₃ as the only co-reactant, all 12 processes of Co, Cu, Ni and W really gave oxides, but it gave the metal in 7. It was off by a mean 122 K (23% of the absolute temperature; +89 K with its sign) in 11 lowest reported temperatures of growth, most of all on the nitrides, against 79 K for guessing their median. In 11 temperatures of decomposition, many only bounds and none on Cu or Ni, it was off by 264 K (51%; +264 K), or 135 K (26%; +84 K) with graphite, against 66 K. Those figures count as 650 °C the 2 that didn't grow below that, and the 7 that didn't decompose (1 with graphite)."], "members": [{"member": "Ir(100)", "note": "None up to 923 K in RPBE. Perhaps lower in rev-vdW-DF2, r²SCAN+rVV10 and optB88-vdW. The precursor's carbon has no sink in the model's main runs, so any that stays shuts the face, and limits the growth by assumption. A lack of deposition by the precursor alone, or a window's upper end, is therefore no sign that it's stable. In the other limit, if its carbon can also become graphite with no barrier, which may be too easy, the precursor alone first goes on depositing at 250 °C in rev-vdW-DF2. Only bare C atoms and chains become graphite, so any other fragments can jam the face, and delay that by over 100 K.", "rev-vdW-DF2": 323.0, "r²SCAN+rVV10": 323.0, "optB88-vdW": 323.0}, {"member": "Ir(111)", "note": "None up to 923 K in RPBE. Perhaps lower in rev-vdW-DF2, r²SCAN+rVV10 and optB88-vdW. The precursor's carbon has no sink in the model's main runs, so any that stays shuts the face, and limits the growth by assumption. A lack of deposition by the precursor alone, or a window's upper end, is therefore no sign that it's stable. In the other limit, if its carbon can also become graphite with no barrier, which may be too easy, the precursor alone first goes on depositing at 400 °C in rev-vdW-DF2. Only bare C atoms and chains become graphite, so any other fragments can jam the face, and delay that by over 100 K.", "rev-vdW-DF2": 323.0, "r²SCAN+rVV10": 323.0, "optB88-vdW": 323.0}, {"member": "Ir(211)", "note": "Perhaps lower in rev-vdW-DF2, r²SCAN+rVV10, optB88-vdW and RPBE. In the model all sites are alike, and each fragment and top has the best place that was found, so on this face every site can act as the step's edge, and the terraces have no paths of their own. As the precursor lands, a ligand already lets go of much of its hold on the metal, so its binding includes that, and its first barriers aren't those of the whole molecule. Whether a search finds such a form is partly chance, and can make similar precursors' binding differ by over 2 eV. The precursor's carbon has no sink in the model's main runs, so any that stays shuts the face, and limits the growth by assumption. A lack of deposition by the precursor alone, or a window's upper end, is therefore no sign that it's stable. In the other limit, if its carbon can also become graphite with no barrier, which may be too easy, the precursor alone first goes on depositing at 400 °C in rev-vdW-DF2. Only bare C atoms and chains become graphite, so any other fragments can jam the face, and delay that by over 100 K.", "rev-vdW-DF2": 323.0, "r²SCAN+rVV10": 323.0, "optB88-vdW": 323.0, "RPBE": 323.0}], "agreement": {"margin": 25.0, "all methods but RPBE": {"on_each_member's_sign": {"agree": 3, "disagree": 0}, "on_each_pair's_order": {"agree": 0, "disagree": 0, "too_close_to_tell": 3}}, "all methods": {"on_each_member's_sign": {"agree": 3, "disagree": 0}, "on_each_pair's_order": {"agree": 0, "disagree": 0, "too_close_to_tell": 3}}, "r²SCAN+rVV10 against rev-vdW-DF2": {"on_each_member's_sign": {"agree": 3, "disagree": 0}, "on_each_pair's_order": {"agree": 0, "disagree": 0, "too_close_to_tell": 3}, "mean_difference": 0.0, "mean_absolute_difference_as_percent_of_the_mean_size": 0.0, "mean_absolute_difference_in_changes_between_members_as_percent_of_their_mean_size": null}, "optB88-vdW against rev-vdW-DF2": {"on_each_member's_sign": {"agree": 3, "disagree": 0}, "on_each_pair's_order": {"agree": 0, "disagree": 0, "too_close_to_tell": 3}, "mean_difference": 0.0, "mean_absolute_difference_as_percent_of_the_mean_size": 0.0, "mean_absolute_difference_in_changes_between_members_as_percent_of_their_mean_size": null}}}, {"quantity": "the lowest temperature at which the precursor by itself goes on depositing if its carbon can also become graphite with no barrier, in K", "methods_and_checks": ["Our own mean-field simulations of thermal ALD on one face of the film, every 25 °C from 50 to 650 °C, with rate constants from plane-wave DFT: rev-vdW-DF2's structures and vibrations, and each functional's single points. Doses are 10 Pa of the precursor for 2 s and 100 Pa of each co-reactant for 10 s. optB88-vdW is close kin to rev-vdW-DF2, and RPBE has no dispersion, which can give a molecule a false barrier to landing. The model has only the film's own surface and buries free carbon only where a quantity says so, so it can miss the decomposition that ends a real window. It assumes that by-products never return, so that an uphill cycle can run, that a dose of Si or B limits itself, and that just one layer of a compound film can react in a cycle, and mixes freely. It also assumes that H and a co-reactant's own species don't crowd the precursor's, though in DFT's layers they do. Many windows rest on that, so a note gives rev-vdW-DF2's value with shared crowding where it differs. Each cycle has its own list of steps, whose choice can change a carbon-bearing precursor's growth hundreds of times, and decide whether there is any. A full layer can jam, since a step's products need their whole size in it, which can give a false lack of growth. Growth can be very sensitive to those sizes: making one residue 7% smaller cut one cycle's a hundredfold, and giving fragments that differ only in H their own sizes, in place of one, moved some onsets by over 200 K, in several functionals alike. Growth counts as the film's where it's near its composition, the precursor doesn't go on depositing with its residues, and no one foreign solid stays favoured, with over one atom a nm² of its foreign elements on the face, through all the doses (in unlimited growth, the precursor's) of the last cycle, or of most of the last ones where they swing. One usually is after some dose, so a real film may be impure. Growth doesn't count as self-limited where a longer dose of the precursor, or of a co-reactant with Al or Zn, was found to raise the deposit steeply, to several layers. All four functionals put every checked deposition from a halide, a carbonyl or RuO4 too far uphill, by about half of its enthalpy's mean size, so a lack of growth, or etching, may be false even where they agree. This model missed our pass mark against published processes (70% of each outcome right, and temperatures within 50 K, better than guessing their median and 75% in order). So did an earlier version, whose cases guided its changes. It ran at its own doses, on flat faces, and is fitted to no case, but wasn't built blind to any. Growth counted, self-limited or not, at any temperature that the paper tried, unless one foreign solid stayed favoured. The figures are rev-vdW-DF2's. Its new cases are too few for a pass. Of 6 processes that grew the metal, it grew it in 3, but all of those are just old cases with one more dose. In 6 that grew an oxide or a nitride, it grew no metal, but nothing else either. For 7 precursors, its temperatures of decomposition were a mean 219 K from the published ones (42% of the absolute temperature; +162 K with its sign), or 120 K (23%; +40 K) if their carbon can become graphite, against 85 K for guessing their median. Many of the published ones are only upper bounds, and one is disputed. On the old cases, which are no test of the changes, it grew the metal in 19 of the 24 that did (RPBE in 4, and rev-vdW-DF2 in 2 if every adsorbate crowds every other), and wrongly in 3 of the 11 that didn't. It was off by 78 K (16%; +58 K) in 18 lowest reported temperatures of growth, against 47 K for guessing, and by 267 K (50%; +255 K) in 8 of decomposition, or 126 K (24%; +37 K) with graphite, against 86 K. Temperatures outside 50 to 650 °C count as those ends, and without graphite 9 of the 15 precursors didn't decompose below 650 °C. Most of the processes that grew the metal burn the ligands of Ru, Rh or Ir, and none confirms the model's growth from a chloride, or of a silicide or an aluminide. The model also missed our pass mark on published processes for Co, Cu, Ni, Pt, W and four nitrides, with no silicide or aluminide among them. They were listed beforehand, but the model was then changed after runs on closely related cycles, and a few weren't calculated. In rev-vdW-DF2 it grew the metal in 13 of 15 that did (7 if every adsorbate crowds every other, and 4 in RPBE), though two of those were only a Cu precursor's own decomposition. The count stayed at 13 until more of nitrogen's steps were added, which made it 14, but that came after these results had been seen, so the gain is no test. It grew the metal in just 2 of 12 more that had been set aside as poorer tests. It grew a conducting nitride in 2 of 10 that did, and only from 450 °C. Of 28 that gave an oxide, another nitride or nothing, it wrongly grew the conductor in 11 (4 with that crowding), and nothing in 14. With O₂ or O₃ as the only co-reactant, all 12 processes of Co, Cu, Ni and W really gave oxides, but it gave the metal in 7. It was off by a mean 122 K (23% of the absolute temperature; +89 K with its sign) in 11 lowest reported temperatures of growth, most of all on the nitrides, against 79 K for guessing their median. In 11 temperatures of decomposition, many only bounds and none on Cu or Ni, it was off by 264 K (51%; +264 K), or 135 K (26%; +84 K) with graphite, against 66 K. Those figures count as 650 °C the 2 that didn't grow below that, and the 7 that didn't decompose (1 with graphite)."], "members": [{"member": "Ir(100)", "note": "No temperature can be given in RPBE. With shared crowding, 573 K. The precursor's carbon has no sink in the model's main runs, so any that stays shuts the face, and limits the growth by assumption. A lack of deposition by the precursor alone, or a window's upper end, is therefore no sign that it's stable. In the other limit, if its carbon can also become graphite with no barrier, which may be too easy, the precursor alone first goes on depositing at 250 °C in rev-vdW-DF2. Only bare C atoms and chains become graphite, so any other fragments can jam the face, and delay that by over 100 K.", "rev-vdW-DF2": 523.0, "r²SCAN+rVV10": 573.0, "optB88-vdW": 523.0}, {"member": "Ir(111)", "note": "No temperature can be given in RPBE. The precursor's carbon has no sink in the model's main runs, so any that stays shuts the face, and limits the growth by assumption. A lack of deposition by the precursor alone, or a window's upper end, is therefore no sign that it's stable. In the other limit, if its carbon can also become graphite with no barrier, which may be too easy, the precursor alone first goes on depositing at 400 °C in rev-vdW-DF2. Only bare C atoms and chains become graphite, so any other fragments can jam the face, and delay that by over 100 K.", "rev-vdW-DF2": 673.0, "r²SCAN+rVV10": 698.0, "optB88-vdW": 673.0}, {"member": "Ir(211)", "note": "Perhaps lower in r²SCAN+rVV10. In the model all sites are alike, and each fragment and top has the best place that was found, so on this face every site can act as the step's edge, and the terraces have no paths of their own. As the precursor lands, a ligand already lets go of much of its hold on the metal, so its binding includes that, and its first barriers aren't those of the whole molecule. Whether a search finds such a form is partly chance, and can make similar precursors' binding differ by over 2 eV. The precursor's carbon has no sink in the model's main runs, so any that stays shuts the face, and limits the growth by assumption. A lack of deposition by the precursor alone, or a window's upper end, is therefore no sign that it's stable. In the other limit, if its carbon can also become graphite with no barrier, which may be too easy, the precursor alone first goes on depositing at 400 °C in rev-vdW-DF2. Only bare C atoms and chains become graphite, so any other fragments can jam the face, and delay that by over 100 K.", "rev-vdW-DF2": 673.0, "r²SCAN+rVV10": 323.0, "optB88-vdW": 673.0, "RPBE": 623.0}], "agreement": {"margin": 25.0, "all methods but RPBE": {"on_each_member's_sign": {"agree": 3, "disagree": 0}, "on_each_pair's_order": {"agree": 1, "disagree": 1, "too_close_to_tell": 1}}, "all methods": {"on_each_member's_sign": {"agree": 3, "disagree": 0}, "on_each_pair's_order": {"agree": 1, "disagree": 1, "too_close_to_tell": 1}}, "r²SCAN+rVV10 against rev-vdW-DF2": {"on_each_member's_sign": {"agree": 3, "disagree": 0}, "on_each_pair's_order": {"agree": 1, "disagree": 1, "too_close_to_tell": 1}, "mean_difference": -91.7, "mean_absolute_difference_as_percent_of_the_mean_size": 22.7, "mean_absolute_difference_in_changes_between_members_as_percent_of_their_mean_size": 266.7}, "optB88-vdW against rev-vdW-DF2": {"on_each_member's_sign": {"agree": 3, "disagree": 0}, "on_each_pair's_order": {"agree": 2, "disagree": 0, "too_close_to_tell": 1}, "mean_difference": 0.0, "mean_absolute_difference_as_percent_of_the_mean_size": 0.0, "mean_absolute_difference_in_changes_between_members_as_percent_of_their_mean_size": 0.0}}}, {"quantity": "the width of the film's window of self-limited growth up to 400 °C, in K (25 for each temperature in it)", "methods_and_checks": ["Our own mean-field simulations of thermal ALD on one face of the film, every 25 °C from 50 to 650 °C, with rate constants from plane-wave DFT: rev-vdW-DF2's structures and vibrations, and each functional's single points. Doses are 10 Pa of the precursor for 2 s and 100 Pa of each co-reactant for 10 s. optB88-vdW is close kin to rev-vdW-DF2, and RPBE has no dispersion, which can give a molecule a false barrier to landing. The model has only the film's own surface and buries free carbon only where a quantity says so, so it can miss the decomposition that ends a real window. It assumes that by-products never return, so that an uphill cycle can run, that a dose of Si or B limits itself, and that just one layer of a compound film can react in a cycle, and mixes freely. It also assumes that H and a co-reactant's own species don't crowd the precursor's, though in DFT's layers they do. Many windows rest on that, so a note gives rev-vdW-DF2's value with shared crowding where it differs. Each cycle has its own list of steps, whose choice can change a carbon-bearing precursor's growth hundreds of times, and decide whether there is any. A full layer can jam, since a step's products need their whole size in it, which can give a false lack of growth. Growth can be very sensitive to those sizes: making one residue 7% smaller cut one cycle's a hundredfold, and giving fragments that differ only in H their own sizes, in place of one, moved some onsets by over 200 K, in several functionals alike. Growth counts as the film's where it's near its composition, the precursor doesn't go on depositing with its residues, and no one foreign solid stays favoured, with over one atom a nm² of its foreign elements on the face, through all the doses (in unlimited growth, the precursor's) of the last cycle, or of most of the last ones where they swing. One usually is after some dose, so a real film may be impure. Growth doesn't count as self-limited where a longer dose of the precursor, or of a co-reactant with Al or Zn, was found to raise the deposit steeply, to several layers. All four functionals put every checked deposition from a halide, a carbonyl or RuO4 too far uphill, by about half of its enthalpy's mean size, so a lack of growth, or etching, may be false even where they agree. This model missed our pass mark against published processes (70% of each outcome right, and temperatures within 50 K, better than guessing their median and 75% in order). So did an earlier version, whose cases guided its changes. It ran at its own doses, on flat faces, and is fitted to no case, but wasn't built blind to any. Growth counted, self-limited or not, at any temperature that the paper tried, unless one foreign solid stayed favoured. The figures are rev-vdW-DF2's. Its new cases are too few for a pass. Of 6 processes that grew the metal, it grew it in 3, but all of those are just old cases with one more dose. In 6 that grew an oxide or a nitride, it grew no metal, but nothing else either. For 7 precursors, its temperatures of decomposition were a mean 219 K from the published ones (42% of the absolute temperature; +162 K with its sign), or 120 K (23%; +40 K) if their carbon can become graphite, against 85 K for guessing their median. Many of the published ones are only upper bounds, and one is disputed. On the old cases, which are no test of the changes, it grew the metal in 19 of the 24 that did (RPBE in 4, and rev-vdW-DF2 in 2 if every adsorbate crowds every other), and wrongly in 3 of the 11 that didn't. It was off by 78 K (16%; +58 K) in 18 lowest reported temperatures of growth, against 47 K for guessing, and by 267 K (50%; +255 K) in 8 of decomposition, or 126 K (24%; +37 K) with graphite, against 86 K. Temperatures outside 50 to 650 °C count as those ends, and without graphite 9 of the 15 precursors didn't decompose below 650 °C. Most of the processes that grew the metal burn the ligands of Ru, Rh or Ir, and none confirms the model's growth from a chloride, or of a silicide or an aluminide. The model also missed our pass mark on published processes for Co, Cu, Ni, Pt, W and four nitrides, with no silicide or aluminide among them. They were listed beforehand, but the model was then changed after runs on closely related cycles, and a few weren't calculated. In rev-vdW-DF2 it grew the metal in 13 of 15 that did (7 if every adsorbate crowds every other, and 4 in RPBE), though two of those were only a Cu precursor's own decomposition. The count stayed at 13 until more of nitrogen's steps were added, which made it 14, but that came after these results had been seen, so the gain is no test. It grew the metal in just 2 of 12 more that had been set aside as poorer tests. It grew a conducting nitride in 2 of 10 that did, and only from 450 °C. Of 28 that gave an oxide, another nitride or nothing, it wrongly grew the conductor in 11 (4 with that crowding), and nothing in 14. With O₂ or O₃ as the only co-reactant, all 12 processes of Co, Cu, Ni and W really gave oxides, but it gave the metal in 7. It was off by a mean 122 K (23% of the absolute temperature; +89 K with its sign) in 11 lowest reported temperatures of growth, most of all on the nitrides, against 79 K for guessing their median. In 11 temperatures of decomposition, many only bounds and none on Cu or Ni, it was off by 264 K (51%; +264 K), or 135 K (26%; +84 K) with graphite, against 66 K. Those figures count as 650 °C the 2 that didn't grow below that, and the 7 that didn't decompose (1 with graphite)."], "members": [{"member": "Ir(100)", "note": "With shared crowding, 50 K. The precursor's own deposition leaves 200 K of rev-vdW-DF2's window if its carbon can also become graphite with no barrier. At 225 °C rev-vdW-DF2 favours solid C after Ir(C2H4)2Cp, by 0.68 eV an atom; and IrO2 after O2, by 0.49 eV an atom. The model keeps such atoms on top, for another dose to remove, so a real film may be less pure, or that solid. The precursor's carbon has no sink in the model's main runs, so any that stays shuts the face, and limits the growth by assumption. A lack of deposition by the precursor alone, or a window's upper end, is therefore no sign that it's stable. In the other limit, if its carbon can also become graphite with no barrier, which may be too easy, the precursor alone first goes on depositing at 250 °C in rev-vdW-DF2. Only bare C atoms and chains become graphite, so any other fragments can jam the face, and delay that by over 100 K. IrO2 or IrO3 leaves as fast as its vapour pressure in the model allows at 325 to 650 °C in rev-vdW-DF2; 500 to 650 °C in r²SCAN+rVV10; 350 to 650 °C in optB88-vdW. That rate is an upper bound, and the pressure can be several powers of ten off, so any etching, onset or end of growth there is unsure. Up to 400 °C the film is etched as IrO3 in only some functionals (400 °C in rev-vdW-DF2; 400 °C in optB88-vdW; 50 to 400 °C in RPBE), so that may be their error. At 50 °C that gas's vapour pressure is about 1e-21 Pa in rev-vdW-DF2, 1e-30 Pa in r²SCAN+rVV10, 1e-22 Pa in optB88-vdW and 1e2 Pa in RPBE.", "rev-vdW-DF2": 350.0, "r²SCAN+rVV10": 325.0, "optB88-vdW": 325.0, "RPBE": 0.0}, {"member": "Ir(111)", "note": "With shared crowding, 0 K. At 300 °C rev-vdW-DF2 favours solid C after Ir(C2H4)2Cp, by 0.82 eV an atom; and IrO2 after O2, by 0.41 eV an atom. The model keeps such atoms on top, for another dose to remove, so a real film may be less pure, or that solid. The precursor's carbon has no sink in the model's main runs, so any that stays shuts the face, and limits the growth by assumption. A lack of deposition by the precursor alone, or a window's upper end, is therefore no sign that it's stable. In the other limit, if its carbon can also become graphite with no barrier, which may be too easy, the precursor alone first goes on depositing at 400 °C in rev-vdW-DF2. Only bare C atoms and chains become graphite, so any other fragments can jam the face, and delay that by over 100 K. IrO2 or IrO3 leaves as fast as its vapour pressure in the model allows at 325 to 650 °C in rev-vdW-DF2; 500 to 650 °C in r²SCAN+rVV10; 325 to 650 °C in optB88-vdW. That rate is an upper bound, and the pressure can be several powers of ten off, so any etching, onset or end of growth there is unsure. Up to 400 °C the film is etched as IrO3 in only some functionals (400 °C in rev-vdW-DF2; 50 to 400 °C in RPBE), so that may be their error. At 50 °C that gas's vapour pressure is about 1e-21 Pa in rev-vdW-DF2, 1e-30 Pa in r²SCAN+rVV10, 1e-22 Pa in optB88-vdW and 1e2 Pa in RPBE.", "rev-vdW-DF2": 175.0, "r²SCAN+rVV10": 100.0, "optB88-vdW": 175.0, "RPBE": 0.0}, {"member": "Ir(211)", "note": "With shared crowding, 0 K. At 325 °C rev-vdW-DF2 favours solid C after Ir(C2H4)2Cp, by 0.95 eV an atom; and IrO2 after O2, by 0.40 eV an atom. The model keeps such atoms on top, for another dose to remove, so a real film may be less pure, or that solid. In the model all sites are alike, and each fragment and top has the best place that was found, so on this face every site can act as the step's edge, and the terraces have no paths of their own. As the precursor lands, a ligand already lets go of much of its hold on the metal, so its binding includes that, and its first barriers aren't those of the whole molecule. Whether a search finds such a form is partly chance, and can make similar precursors' binding differ by over 2 eV. The precursor's carbon has no sink in the model's main runs, so any that stays shuts the face, and limits the growth by assumption. A lack of deposition by the precursor alone, or a window's upper end, is therefore no sign that it's stable. In the other limit, if its carbon can also become graphite with no barrier, which may be too easy, the precursor alone first goes on depositing at 400 °C in rev-vdW-DF2. Only bare C atoms and chains become graphite, so any other fragments can jam the face, and delay that by over 100 K. IrO2 or IrO3 leaves as fast as its vapour pressure in the model allows at 325 to 650 °C in rev-vdW-DF2; 500 to 650 °C in r²SCAN+rVV10; 325 to 650 °C in optB88-vdW. That rate is an upper bound, and the pressure can be several powers of ten off, so any etching, onset or end of growth there is unsure. Up to 400 °C the film is etched as IrO3 in only some functionals (400 °C in rev-vdW-DF2; 100 to 400 °C in RPBE), so that may be their error. At 100 °C that gas's vapour pressure is about 1e-16 Pa in rev-vdW-DF2, 1e-25 Pa in r²SCAN+rVV10, 1e-17 Pa in optB88-vdW and 1e3 Pa in RPBE. In rev-vdW-DF2 at 125 to 475 °C the cycles leave over 1.5 units of adsorbed oxide on each nm². It's crowded by its footprint, a rough rule on which the growth can depend strongly.", "rev-vdW-DF2": 125.0, "r²SCAN+rVV10": 50.0, "optB88-vdW": 175.0, "RPBE": 0.0}], "agreement": {"margin": 25.0, "all methods but RPBE": {"on_each_member's_sign": {"agree": 3, "disagree": 0}, "on_each_pair's_order": {"agree": 2, "disagree": 0, "too_close_to_tell": 1}}, "all methods": {"on_each_member's_sign": {"agree": 0, "disagree": 0, "too_close_to_tell": 3}, "on_each_pair's_order": {"agree": 0, "disagree": 0, "too_close_to_tell": 3}}, "r²SCAN+rVV10 against rev-vdW-DF2": {"on_each_member's_sign": {"agree": 3, "disagree": 0}, "on_each_pair's_order": {"agree": 3, "disagree": 0}, "mean_difference": -58.3, "mean_absolute_difference_as_percent_of_the_mean_size": 26.9, "mean_absolute_difference_in_changes_between_members_as_percent_of_their_mean_size": 22.2}, "optB88-vdW against rev-vdW-DF2": {"on_each_member's_sign": {"agree": 3, "disagree": 0}, "on_each_pair's_order": {"agree": 2, "disagree": 0, "too_close_to_tell": 1}, "mean_difference": 8.33, "mean_absolute_difference_as_percent_of_the_mean_size": 11.5, "mean_absolute_difference_in_changes_between_members_as_percent_of_their_mean_size": 33.3}, "RPBE against rev-vdW-DF2": {"on_each_member's_sign": {"agree": 0, "disagree": 0, "too_close_to_tell": 3}, "on_each_pair's_order": {"agree": 0, "disagree": 0, "too_close_to_tell": 3}, "mean_difference": -217.0, "mean_absolute_difference_as_percent_of_the_mean_size": 100.0, "mean_absolute_difference_in_changes_between_members_as_percent_of_their_mean_size": 100.0}}}]}